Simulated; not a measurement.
{"formula": "LaSb3Te6", "space_group": "P2_1/m", "property": "orbital make-up of the electronic states", "method": {"name": "r²SCAN+rVV10, with Löwdin's projections of the states", "program": "our DFT code", "known_error": "In our tests on 61 crystals, our DFT code and VASP agreed within 0.05 eV on a centre and 1 point on a share nine times in ten, but another choice of orbitals often changes a share by 10 to 60% of itself, and typically moves a centre by 0.1 eV, or by 0.3 for an early metal's d and 0.7 for a metal's p."}, "notes": ["Our DFT code projects the states on free atoms' orbitals, made orthogonal by Löwdin's method, and our own script averages over energy, so counts and shares are approximate.", "A shell's centre is the mean energy of the middle 80% of its filled states, over all its element's atoms, and its marks are the means around their 10% and 90% points. Its count includes its share of the bonds, so a formally empty shell has one too.", "Energies are from the valence-band top, and states are counted down to −12 eV, or −17 for La 5d, Sb 5s, Sb 5p, Te 5s and Te 5p. A shell may have gaps between its marks, so its centre is a mean and needn't be a level. Weight in a distant band can pull a mark far out, and the centre too.", "The shares of the highest filled and the lowest empty state are means over any states that are degenerate with them. Those within 0.3 eV can differ, since a flatter band nearby can outweigh that state.", "The rest of the states lies in shells that aren't named, such as most elements' outer s, or in no orbital, as between the atoms. Most metals' empty p shells aren't projected on, so their neighbours' counts and shares take in part of that weight.", "The d shell of La is wide enough to take in part of the neighbours' states, so its weight in the filled states can be too high.", "The f shell of La is empty in the free atom, so its count is mixed in from other states, and its weight in the filled states depends much on the projection.", "These states are calculated without spin–orbit coupling, which would split Sb 5p and Te 5p.", "The remaining notes are on the crystal's structure and ground state.", "Without spin–orbit coupling, a narrow gap in r²SCAN+rVV10 of a compound of Sb, Te, Hg or Tl can be too wide as well as too narrow.", "With spin–orbit coupling a gap in r²SCAN+rVV10 is usually too narrow, so it needn't be nearer the real one than the gap without."], "caution": "The crystal's structure or ground state is in some doubt; see the notes after the results.", "values": {"filled_shells": {"La 5d": {"electrons_per_atom": 2.0, "centre_eV": null, "lower_mark_eV": null, "upper_mark_eV": -1.0}, "La 4f": {"electrons_per_atom": 0.2, "centre_eV": -1.52, "lower_mark_eV": -4.4, "upper_mark_eV": -0.5}, "Sb 5s": {"electrons_per_atom": 1.9, "centre_eV": -9.0, "lower_mark_eV": -12.4, "upper_mark_eV": -2.3}, "Sb 5p": {"electrons_per_atom": 2.7, "centre_eV": null, "lower_mark_eV": null, "upper_mark_eV": -1.8}, "Te 5s": {"electrons_per_atom": 1.8, "centre_eV": -11.03, "lower_mark_eV": -12.4, "upper_mark_eV": -7.4}, "Te 5p": {"electrons_per_atom": 4.3, "centre_eV": -2.51, "lower_mark_eV": -5.2, "upper_mark_eV": -0.9}}, "shares_within_0.3_eV_of_the_valence_band_top_percent": {"Te 5p": 75, "Sb 5s": 9, "Sb 5p": 8, "La 5d": 3, "La 4f": 2, "Te 5s": 1, "the rest": 2}, "shares_within_0.3_eV_of_the_conduction_band_bottom_percent": {"Sb 5p": 56, "Te 5p": 19, "La 5d": 11, "Te 5s": 7, "La 4f": 1, "Sb 5s": 1, "the rest": 5}, "shares_of_the_highest_filled_state_percent": {"Te 5p": 80, "Sb 5s": 7, "Sb 5p": 6, "La 4f": 2, "La 5d": 2, "Te 5s": 1, "the rest": 3}, "shares_of_the_lowest_empty_state_percent": {"Sb 5p": 51, "Te 5p": 20, "La 5d": 14, "Te 5s": 6, "Sb 5s": 1, "La 4f": 1, "the rest": 6}}, "structure": {"cell": {"a": 13.04, "b": 4.298, "c": 13.028, "beta": 109.71}, "sites": [["La", "2e", 0.1941, 0.25, 0.0425], ["Sb", "2e", 0.3466, 0.25, 0.4537], ["Sb", "2e", 0.6073, 0.25, 0.1432], ["Sb", "2e", 0.9508, 0.25, 0.6917], ["Te", "2e", 0.1286, 0.25, 0.476], ["Te", "2e", 0.2346, 0.25, 0.798], ["Te", "2e", 0.5659, 0.25, 0.3867], ["Te", "2e", 0.6013, 0.25, 0.9208], ["Te", "2e", 0.756, 0.25, 0.7456], ["Te", "2e", 0.9743, 0.25, 0.1141]], "relaxed_in": "r²SCAN+rVV10", "starting_structure": "a guess, made by putting other elements into a known structure and scaling its cell"}, "ground_state": {"method": "r²SCAN+rVV10", "program": "our DFT code", "energy_above_hull_meV_per_atom": 33, "magnetic_order": "none"}, "notes_on_the_results": {"notes": ["Part of La 5d lies far down, among the s bands, which pull its lower mark down to −9.4 eV, and can pull its centre too, which comes out at −2.82 eV, so neither is given as a value.", "Part of Sb 5p lies far down, among the s bands, which pull its lower mark down to −9.2 eV, and can pull its centre too, which comes out at −3.92 eV, so neither is given as a value.", "The remaining notes are on the crystal's structure and ground state.", "The ground state's band edges weren't searched for again with spin–orbit coupling, so its gap with that may be too wide."]}, "run_times": {"this_property": ["Our DFT code, r²SCAN+rVV10 single point with density of states (20 atoms, 63 k-points, 325-point k-mesh for the density of states): 95 s on 16 vCPUs (AMD EPYC)."]}}